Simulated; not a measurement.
{"material": "amorphous Si₇₇Al₂₃ oxynitride with 14% N", "family": "silicate, aluminate and oxynitride glasses", "design": {"Al": 23, "Mg": 0, "Sr": 0, "La": 0, "Y": 0, "Sc": 0, "Ta": 0, "Ti": 0, "nitrogen": 14}, "nominal_atomic_percent": {"Si": 27.88, "Al": 8.33, "O": 54.86, "N": 8.93}, "method": "One small cell of this glass, which a learned potential quenched from the melt. r²SCAN in the DFT code relaxed the atoms without spin, in a cell whose volume the potential had set, and HSE06 was run on the result. A gap lies between a cell's highest filled and lowest empty levels at Γ, so tail and defect states count. The formation energy is from the elements' crystals and O₂ and N₂ molecules, with no correction. The quench is many orders of magnitude faster than any real melt's, and the glass has no hydrogen or pores, so a deposited film may be denser or lighter. This composition may crystallise, unmix or lose nitrogen when it is really melted.", "check_against_measurements": "None of these values has been checked against measurements.", "atoms_in_the_cell": {"Al": 7, "N": 7, "O": 44, "Si": 22}, "shows_crystalline_order": false, "formation_energy_ev_per_atom": -2.628, "r2scan_gap_ev": 4.714, "hse06_gap_ev": 5.734, "relaxation": {"converged": true, "steps": 6, "energy_change_ev": -0.112, "largest_force_left_ev_per_angstrom": 0.037}, "structure_from_the_learned_potential": {"cubic_cell_side_angstrom": 10.284, "positions_angstrom": {"Al": [[7.324, 7.466, 5.746], [8.503, 3.144, 0.322], [4.76, 6.556, 2.155], [10.017, 6.544, 7.175], [1.07, 8.659, 8.82], [2.133, 4.739, 8.259], [9.144, 10.176, 0.553]], "N": [[1.608, 10.053, 7.637], [6.889, 4.544, 4.81], [4.207, 9.155, 7.19], [3.578, 5.943, 8.327], [5.385, 6.682, 6.036], [5.002, 5.245, 3.344], [9.808, 4.088, 1.165]], "O": [[6.231, 4.905, 7.887], [5.327, 1.459, 0.662], [8.185, 9.082, 9.839], [1.778, 0.53, 2.963], [1.139, 7.19, 6.471], [9.737, 6.641, 2.107], [0.29, 2.257, 8.109], [0.216, 5.004, 7.894], [5.471, 8.061, 2.409], [9.125, 0.142, 7.706], [5.949, 10.046, 9.049], [0.365, 10.148, 9.752], [3.957, 6.288, 0.716], [6.433, 2.812, 2.665], [5.81, 7.376, 8.6], [6.419, 0.185, 2.797], [1.981, 2.852, 1.808], [7.468, 8.162, 4.168], [1.265, 6.467, 4.003], [8.424, 3.534, 8.647], [7.522, 8.488, 7.104], [1.807, 4.071, 9.8], [5.317, 9.231, 4.795], [0.702, 8.975, 4.446], [1.667, 7.232, 9.588], [1.743, 5.475, 1.716], [4.387, 3.988, 5.708], [3.733, 1.008, 8.839], [8.537, 1.475, 0.446], [8.648, 6.175, 6.036], [4.128, 1.593, 2.915], [3.127, 7.937, 4.95], [5.964, 2.353, 8.472], [9.754, 9.768, 2.123], [7.513, 5.211, 2.208], [3.838, 8.508, 9.726], [6.884, 3.898, 0.129], [9.767, 7.918, 8.238], [3.488, 1.438, 6.297], [2.176, 3.69, 6.9], [9.149, 3.57, 6.177], [2.359, 2.762, 4.4], [9.4, 4.659, 3.858], [1.607, 8.236, 2.11]], "Si": [[9.134, 5.145, 2.309], [6.245, 8.983, 3.462], [3.266, 6.947, 9.722], [5.158, 6.126, 7.778], [9.742, 3.55, 7.666], [5.59, 1.474, 2.254], [4.456, 8.287, 5.758], [3.2, 0.306, 7.438], [8.477, 9.014, 8.271], [5.278, 5.153, 5.04], [1.255, 4.074, 1.007], [5.253, 1.196, 9.375], [8.514, 4.694, 5.194], [0.297, 0.653, 8.247], [1.535, 7.686, 5.014], [2.548, 1.946, 3.008], [6.74, 3.715, 8.841], [3.102, 2.963, 5.833], [1.05, 6.732, 2.417], [5.026, 8.795, 8.655], [0.842, 9.512, 2.88], [6.471, 4.355, 3.115]]}}, "structure_relaxed_by_dft": {"cubic_cell_side_angstrom": 10.284, "positions_angstrom": {"Al": [[7.333, 7.484, 5.726], [8.46, 3.133, 0.369], [4.742, 6.566, 2.153], [10.04, 6.557, 7.173], [1.109, 8.69, 8.882], [2.14, 4.717, 8.26], [9.13, 10.184, 0.567]], "N": [[1.618, 10.067, 7.646], [6.895, 4.552, 4.801], [4.218, 9.181, 7.194], [3.575, 5.935, 8.33], [5.397, 6.697, 6.039], [5.015, 5.254, 3.336], [9.8, 4.071, 1.168]], "O": [[6.217, 4.906, 7.906], [5.33, 1.48, 0.663], [8.219, 9.062, 9.834], [1.781, 0.51, 3.008], [1.177, 7.115, 6.433], [9.744, 6.636, 2.147], [0.283, 2.273, 8.142], [0.204, 5.003, 7.916], [5.397, 8.09, 2.42], [9.129, 0.16, 7.707], [5.945, 10.042, 9.088], [0.362, 10.163, 9.758], [3.974, 6.267, 0.698], [6.44, 2.804, 2.67], [5.793, 7.379, 8.61], [6.423, 0.173, 2.776], [1.957, 2.82, 1.8], [7.44, 8.123, 4.122], [1.379, 6.426, 3.958], [8.405, 3.528, 8.66], [7.557, 8.486, 7.093], [1.821, 4.024, 9.795], [5.337, 9.262, 4.812], [0.688, 8.91, 4.428], [1.665, 7.22, 9.612], [1.732, 5.461, 1.674], [4.375, 4.028, 5.71], [3.74, 1.023, 8.825], [8.489, 1.466, 0.417], [8.648, 6.181, 6.042], [4.127, 1.593, 2.919], [3.142, 7.968, 4.947], [5.958, 2.353, 8.48], [9.739, 9.792, 2.143], [7.518, 5.202, 2.205], [3.808, 8.508, 9.71], [6.854, 3.897, 0.137], [9.818, 7.948, 8.218], [3.481, 1.454, 6.277], [2.175, 3.681, 6.892], [9.149, 3.571, 6.182], [2.365, 2.79, 4.379], [9.398, 4.665, 3.863], [1.584, 8.234, 2.091]], "Si": [[9.14, 5.143, 2.306], [6.223, 8.987, 3.464], [3.262, 6.945, 9.724], [5.156, 6.136, 7.777], [9.717, 3.553, 7.682], [5.586, 1.473, 2.254], [4.461, 8.322, 5.763], [3.203, 0.329, 7.425], [8.509, 9.024, 8.265], [5.288, 5.171, 5.031], [1.25, 4.05, 1.001], [5.255, 1.196, 9.381], [8.516, 4.693, 5.202], [0.293, 0.663, 8.253], [1.557, 7.651, 4.988], [2.541, 1.933, 3.008], [6.734, 3.709, 8.854], [3.098, 2.976, 5.81], [1.062, 6.72, 2.396], [5.015, 8.805, 8.668], [0.825, 9.501, 2.889], [6.472, 4.354, 3.105]]}}, "run_times": ["a learned potential's quench at 7 K/ps in LAMMPS, 4 melts to a run, 4 runs (398 to 403 atoms): 3,475 to 3,708 s each on 4 vCPUs (AMD EPYC).", "a learned potential's quench of 6 small cells in LAMMPS (80 atoms): 283 s on 4 vCPUs (AMD EPYC).", "r²SCAN relaxation, 6 runs (80 atoms): 30 to 37 s each on 16 vCPUs (AMD EPYC, Intel Xeon).", "r²SCAN single point, 6 runs (80 atoms): 8 to 15 s each on 16 vCPUs (AMD EPYC, Intel Xeon).", "HSE06 single point, 6 runs (80 atoms): 18 to 23 s each on 16 vCPUs (AMD EPYC, Intel Xeon)."]}